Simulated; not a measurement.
{"formula": "Ac2Ti2O7", "space_group": "Cmc2_1", "property": "orbital make-up of the electronic states", "method": {"name": "r²SCAN, with Löwdin's projections of the states", "program": "our DFT code", "known_error": "In our tests on 61 crystals, our DFT code and VASP agreed within 0.05 eV on a centre and 1 point on a share nine times in ten, but another choice of orbitals often changes a share by 10 to 60% of itself, and typically moves a centre by 0.1 eV, or by 0.3 for an early metal's d and 0.7 for a metal's p."}, "notes": ["Our DFT code projects the states on free atoms' orbitals, made orthogonal by Löwdin's method, and our own script averages over energy, so counts and shares are approximate.", "A shell's centre is the mean energy of the middle 80% of its filled states, over all its element's atoms, and its marks are the means around their 10% and 90% points. Its count includes its share of the bonds, so a formally empty shell has one too.", "What a shell has below the lowest energy that is counted, as in the 2s bands of N, O and F, is left out, so its count can be short.", "Energies are from the valence-band top, and states are counted down to −12 eV. A shell may have gaps between its marks, so its centre is a mean and needn't be a level. Weight in a distant band can pull a mark far out, and the centre too.", "The shares of the highest filled and the lowest empty state are means over any states that are degenerate with them. Those within 0.3 eV can differ, since a flatter band nearby can outweigh that state.", "The rest of the states lies in shells that aren't named, such as most elements' outer s, or in no orbital, as between the atoms. Most metals' empty p shells aren't projected on, so their neighbours' counts and shares take in part of that weight.", "The d shell of Ac is wide enough to take in part of the neighbours' states, so its weight in the filled states can be too high.", "The f shell of Ac is empty in the free atom, so its count is mixed in from other states, and its weight in the filled states depends much on the projection.", "The values leave out spin–orbit coupling.", "The remaining notes are on the crystal's structure and ground state.", "In a wide-gap oxide of Ti, V, Nb, Ta, Mo or W, the gap in r²SCAN is typically 0 to 15% below the measured edge of absorption, by our tests."], "structure": {"cell": {"a": 3.98, "b": 25.906, "c": 5.677}, "sites": [["Ac", "4a", 0, 0.0535, 0], ["Ac", "4a", 0, 0.1992, 0.4219], ["Ti", "4a", 0, 0.3358, 0.4519], ["Ti", "4a", 0, 0.4395, 0.9947], ["O", "4a", 0, 0.0515, 0.5176], ["O", "4a", 0, 0.155, 0.9864], ["O", "4a", 0, 0.2824, 0.6708], ["O", "4a", 0, 0.2954, 0.1978], ["O", "4a", 0, 0.3865, 0.7898], ["O", "4a", 0, 0.4045, 0.2966], ["O", "4a", 0, 0.4925, 0.7527]], "relaxed_in": "r²SCAN", "starting_structure": "a guess, made by putting other elements into another crystal's structure, and relaxing or resizing it with learned potentials"}, "values": {"filled_shells": {"Ac 6d": {"electrons_per_atom": 1.0, "centre_eV": -2.5, "lower_mark_eV": -3.7, "upper_mark_eV": -0.9}, "Ac 5f": {"electrons_per_atom": 0.4, "centre_eV": -1.82, "lower_mark_eV": -3.7, "upper_mark_eV": -0.4}, "Ti 3d": {"electrons_per_atom": 2.0, "centre_eV": -2.75, "lower_mark_eV": -3.7, "upper_mark_eV": -1.2}, "O 2p": {"electrons_per_atom": 4.8, "centre_eV": -1.86, "lower_mark_eV": -3.5, "upper_mark_eV": -0.4}}, "shares_within_0.3_eV_of_the_valence_band_top_percent": {"O 2p": 93, "Ac 5f": 2, "Ac 6d": 1, "Ti 3d": 1, "the rest": 3}, "shares_within_0.3_eV_of_the_conduction_band_bottom_percent": {"Ti 3d": 85, "O 2p": 10, "Ac 6d": 3, "Ac 5f": 2, "the rest": 1}, "shares_of_the_highest_filled_state_percent": {"O 2p": 95, "Ac 5f": 2, "Ac 6d": 1, "the rest": 1}, "shares_of_the_lowest_empty_state_percent": {"Ti 3d": 86, "O 2p": 8, "Ac 6d": 4, "Ac 5f": 1}}, "ground_state": {"method": "r²SCAN", "program": "our DFT code", "energy_above_hull_meV_per_atom": 0, "magnetic_order": "none"}, "run_times": {"this_property": ["Our DFT code, r²SCAN single point with density of states (22 atoms, 245 k-points, 1,960-point k-mesh for the density of states): 5.3 min on 16 vCPUs (Intel Xeon)."]}}